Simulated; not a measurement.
{"formula": "Na2PH", "space_group": "Cmcm", "property": "Bader charges", "method": {"name": "r²SCAN, with Bader's analysis of the density", "program": "our DFT code", "known_error": "In our tests on over 100 crystals, our DFT code's and VASP's mean charges of an element differed by 0.01 e in the median, and by about 0.3 e at most, in perchlorates, where our DFT code's match a calculation with all the electrons."}, "notes": ["A Bader charge is not an oxidation state: in a salt it's usually smaller, and in an alloy it also counts how the atoms share the space.", "Our own script averages the atoms' charges, and gives any maximum of the density on a bond between two like atoms of a non-metal or metalloid to those atoms.", "The remaining notes are on the crystal's structure and ground state.", "The gap in r²SCAN is typically 20 to 30% too narrow, by our tests."], "structure": {"cell": {"a": 7.079, "b": 6.43, "c": 7.067}, "sites": [["Na", "8e", 0.247, 0, 0], ["P", "4c", 0, 0.2458, 0.25], ["H", "4c", 0, 0.4697, 0.25]], "relaxed_in": "r²SCAN", "starting_structure": "a guess, made by putting other elements into another crystal's structure, and relaxing or resizing it with learned potentials"}, "values": {"mean_charges_e": {"Na": 0.82, "P": -1.01, "H": -0.63}, "mean_basin_volumes_Å3": {"Na": 10.6, "P": 47.4, "H": 11.6}}, "ground_state": {"method": "r²SCAN", "program": "our DFT code", "energy_above_hull_meV_per_atom": 0, "magnetic_order": "none"}, "run_times": {"this_property": ["Our DFT code, r²SCAN single point with Bader charges (8 atoms, 256 k-points): 4 s on 4 vCPUs (AMD EPYC)."]}}